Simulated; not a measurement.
{"series": "Thermal ALD from MoO2Br2 and SiHCl3 and then H2", "what_changes": "the film or its face", "about": "These values are gathered from the members' own records, and the series may have further members that aren't given here. A pair of members is compared in the methods that have both. The methods disagree on it if two put it in opposite orders, each by more than any stated margin, and it's otherwise too close to tell if one is within that margin. Signs are counted likewise. A percentage is null where the mean size is within the margin. Agreement between methods doesn't show that they're right.", "quantities": [{"quantity": "the lowest temperature at which the film grows, limited or not, in K", "methods_and_checks": ["Our own mean-field simulations of thermal ALD on one face of the film, every 25 °C from 50 to 650 °C, with rate constants from plane-wave DFT: rev-vdW-DF2's structures and vibrations, and each functional's single points. Doses are 10 Pa of the precursor for 2 s and 100 Pa of each co-reactant for 10 s. optB88-vdW is close kin to rev-vdW-DF2, and RPBE has no dispersion, which can give a molecule a false barrier to landing. The model has only the film's own surface and buries free carbon only where a quantity says so, so it can miss the decomposition that ends a real window. It assumes that by-products never return, so that an uphill cycle can run, that a dose of Si or B limits itself, and that just one layer of a compound film can react in a cycle, and mixes freely. It also assumes that H and a co-reactant's own species don't crowd the precursor's, though in DFT's layers they do. Many windows rest on that, so a note gives rev-vdW-DF2's value with shared crowding where it differs. Each cycle has its own list of steps, whose choice can change a carbon-bearing precursor's growth hundreds of times, and decide whether there is any. A full layer can jam, since a step's products need their whole size in it, which can give a false lack of growth. Growth can be very sensitive to those sizes: making one residue 7% smaller cut one cycle's a hundredfold, and giving fragments that differ only in H their own sizes, in place of one, moved some onsets by over 200 K, in several functionals alike. Growth counts as the film's where it's near its composition, the precursor doesn't go on depositing with its residues, and no one foreign solid stays favoured, with over one atom a nm² of its foreign elements on the face, through all the doses (in unlimited growth, the precursor's) of the last cycle, or of most of the last ones where they swing. One usually is after some dose, so a real film may be impure. Growth doesn't count as self-limited where a longer dose of the precursor, or of a co-reactant with Al or Zn, was found to raise the deposit steeply, to several layers. All four functionals put every checked deposition from a halide, a carbonyl or RuO4 too far uphill, by about half of its enthalpy's mean size, so a lack of growth, or etching, may be false even where they agree. This model missed our pass mark against published processes (70% of each outcome right, and temperatures within 50 K, better than guessing their median and 75% in order). So did an earlier version, whose cases guided its changes. It ran at its own doses, on flat faces, and is fitted to no case, but wasn't built blind to any. Growth counted, self-limited or not, at any temperature that the paper tried, unless one foreign solid stayed favoured. The figures are rev-vdW-DF2's. Its new cases are too few for a pass. Of 6 processes that grew the metal, it grew it in 3, but all of those are just old cases with one more dose. In 6 that grew an oxide or a nitride, it grew no metal, but nothing else either. For 7 precursors, its temperatures of decomposition were a mean 219 K from the published ones (42% of the absolute temperature; +162 K with its sign), or 120 K (23%; +40 K) if their carbon can become graphite, against 85 K for guessing their median. Many of the published ones are only upper bounds, and one is disputed. On the old cases, which are no test of the changes, it grew the metal in 19 of the 24 that did (RPBE in 4, and rev-vdW-DF2 in 2 if every adsorbate crowds every other), and wrongly in 3 of the 11 that didn't. It was off by 78 K (16%; +58 K) in 18 lowest reported temperatures of growth, against 47 K for guessing, and by 267 K (50%; +255 K) in 8 of decomposition, or 126 K (24%; +37 K) with graphite, against 86 K. Temperatures outside 50 to 650 °C count as those ends, and without graphite 9 of the 15 precursors didn't decompose below 650 °C. Most of the processes that grew the metal burn the ligands of Ru, Rh or Ir, and none confirms the model's growth from a chloride, or of a silicide or an aluminide. The model also missed our pass mark on published processes for Co, Cu, Ni, Pt, W and four nitrides, with no silicide or aluminide among them. They were listed beforehand, but the model was then changed after runs on closely related cycles, and a few weren't calculated. In rev-vdW-DF2 it grew the metal in 13 of 15 that did (7 if every adsorbate crowds every other, and 4 in RPBE), though two of those were only a Cu precursor's own decomposition. The count stayed at 13 until more of nitrogen's steps were added, which made it 14, but that came after these results had been seen, so the gain is no test. It grew the metal in just 2 of 12 more that had been set aside as poorer tests. It grew a conducting nitride in 2 of 10 that did, and only from 450 °C. Of 28 that gave an oxide, another nitride or nothing, it wrongly grew the conductor in 11 (4 with that crowding), and nothing in 14. With O₂ or O₃ as the only co-reactant, all 12 processes of Co, Cu, Ni and W really gave oxides, but it gave the metal in 7. It was off by a mean 122 K (23% of the absolute temperature; +89 K with its sign) in 11 lowest reported temperatures of growth, most of all on the nitrides, against 79 K for guessing their median. In 11 temperatures of decomposition, many only bounds and none on Cu or Ni, it was off by 264 K (51%; +264 K), or 135 K (26%; +84 K) with graphite, against 66 K. Those figures count as 650 °C the 2 that didn't grow below that, and the 7 that didn't decompose (1 with graphite)."], "members": [{"member": "Mo₃Si(110)", "note": "None up to 923 K in rev-vdW-DF2, r²SCAN+rVV10 and RPBE. With shared crowding, 873 K. The cycles already deposit from 573 K in optB88-vdW (solid SiO2), and only the favouring of that solid keeps this from counting. How much of it would form wasn't calculated. SiO leaves as fast as its vapour pressure in the model allows at 550 to 650 °C in rev-vdW-DF2; 550 to 650 °C in optB88-vdW; 425 to 500 °C in RPBE. That rate is an upper bound, and the pressure can be several powers of ten off, so any etching, onset or end of growth there is unsure. At 325 to 400 °C in rev-vdW-DF2; 350 to 400 °C in optB88-vdW the cycles don't settle, but swing, and their mean is given. Such swings need the model's uniform layer, and may not be real. In rev-vdW-DF2 at 325 to 400 °C a dose converts or removes nearly all of the main solid in the one layer within reach, so with a deeper reach it might go on. Near or below the simulated amounts of O*, DFT's layers rebuild the face or react, so their saturation is unsure, and a real face may go on reacting.", "optB88-vdW": 873.0}, {"member": "Mo₅Si₃(110)", "note": "None up to 923 K in rev-vdW-DF2, r²SCAN+rVV10, optB88-vdW and RPBE. MoOBr2 or SiO leaves as fast as its vapour pressure in the model allows at 550 to 650 °C in rev-vdW-DF2; 375 °C in r²SCAN+rVV10; 575 to 650 °C in optB88-vdW; 425 °C in RPBE. That rate is an upper bound, and the pressure can be several powers of ten off, so any etching, onset or end of growth there is unsure. Near or below the simulated amounts of O*, DFT's layers rebuild the face or react, so their saturation is unsure, and a real face may go on reacting."}, {"member": "hexagonal MoSi₂(10-11)", "note": "None up to 923 K in rev-vdW-DF2, r²SCAN+rVV10, optB88-vdW and RPBE. MoOBr3 or SiO leaves as fast as its vapour pressure in the model allows at 550 to 650 °C in rev-vdW-DF2; 75 and 550 to 650 °C in optB88-vdW. That rate is an upper bound, and the pressure can be several powers of ten off, so any etching, onset or end of growth there is unsure. Near or below the simulated amounts of O*, DFT's layers rebuild the face or react, so their saturation is unsure, and a real face may go on reacting."}, {"member": "tetragonal MoSi₂(110)", "note": "None up to 923 K in RPBE. With shared crowding, 623 K. The cycles already deposit from 523 K in rev-vdW-DF2 (solid SiO2), 623 K in r²SCAN+rVV10 (solid SiO2), 523 K in optB88-vdW (solid SiO2) and 523 K in RPBE (solid SiO2), and only the favouring of that solid keeps this from counting. How much of it would form wasn't calculated. At 400 °C rev-vdW-DF2 favours solid SiO2 after MoO2Br2, by 0.84 eV an atom. The model keeps such atoms on top, for another dose to remove, so a real film may be less pure, or that solid. MoO2Br or MoOBr2 or MoOBr3 or SiO leaves as fast as its vapour pressure in the model allows at 550 to 650 °C in rev-vdW-DF2; 375 and 500 to 550 °C in r²SCAN+rVV10; 75, 500 to 525 and 575 to 650 °C in optB88-vdW; 425 to 525 °C in RPBE. That rate is an upper bound, and the pressure can be several powers of ten off, so any etching, onset or end of growth there is unsure. Up to 400 °C the film is etched as MoO2Cl2 in only some functionals (400 °C in RPBE), so that may be their error.", "rev-vdW-DF2": 673.0, "r²SCAN+rVV10": 823.0, "optB88-vdW": 673.0}, {"member": "tetragonal MoSi₂(112)", "note": "None up to 923 K in rev-vdW-DF2, r²SCAN+rVV10, optB88-vdW and RPBE. SiO leaves as fast as its vapour pressure in the model allows at 550 to 650 °C in rev-vdW-DF2; 550 to 650 °C in optB88-vdW; 450 °C in RPBE. That rate is an upper bound, and the pressure can be several powers of ten off, so any etching, onset or end of growth there is unsure. Near or below the simulated amounts of O*, DFT's layers rebuild the face or react, so their saturation is unsure, and a real face may go on reacting."}]}, {"quantity": "the width of the film's window of self-limited growth up to 400 °C, in K (25 for each temperature in it)", "methods_and_checks": ["Our own mean-field simulations of thermal ALD on one face of the film, every 25 °C from 50 to 650 °C, with rate constants from plane-wave DFT: rev-vdW-DF2's structures and vibrations, and each functional's single points. Doses are 10 Pa of the precursor for 2 s and 100 Pa of each co-reactant for 10 s. optB88-vdW is close kin to rev-vdW-DF2, and RPBE has no dispersion, which can give a molecule a false barrier to landing. The model has only the film's own surface and buries free carbon only where a quantity says so, so it can miss the decomposition that ends a real window. It assumes that by-products never return, so that an uphill cycle can run, that a dose of Si or B limits itself, and that just one layer of a compound film can react in a cycle, and mixes freely. It also assumes that H and a co-reactant's own species don't crowd the precursor's, though in DFT's layers they do. Many windows rest on that, so a note gives rev-vdW-DF2's value with shared crowding where it differs. Each cycle has its own list of steps, whose choice can change a carbon-bearing precursor's growth hundreds of times, and decide whether there is any. A full layer can jam, since a step's products need their whole size in it, which can give a false lack of growth. Growth can be very sensitive to those sizes: making one residue 7% smaller cut one cycle's a hundredfold, and giving fragments that differ only in H their own sizes, in place of one, moved some onsets by over 200 K, in several functionals alike. Growth counts as the film's where it's near its composition, the precursor doesn't go on depositing with its residues, and no one foreign solid stays favoured, with over one atom a nm² of its foreign elements on the face, through all the doses (in unlimited growth, the precursor's) of the last cycle, or of most of the last ones where they swing. One usually is after some dose, so a real film may be impure. Growth doesn't count as self-limited where a longer dose of the precursor, or of a co-reactant with Al or Zn, was found to raise the deposit steeply, to several layers. All four functionals put every checked deposition from a halide, a carbonyl or RuO4 too far uphill, by about half of its enthalpy's mean size, so a lack of growth, or etching, may be false even where they agree. This model missed our pass mark against published processes (70% of each outcome right, and temperatures within 50 K, better than guessing their median and 75% in order). So did an earlier version, whose cases guided its changes. It ran at its own doses, on flat faces, and is fitted to no case, but wasn't built blind to any. Growth counted, self-limited or not, at any temperature that the paper tried, unless one foreign solid stayed favoured. The figures are rev-vdW-DF2's. Its new cases are too few for a pass. Of 6 processes that grew the metal, it grew it in 3, but all of those are just old cases with one more dose. In 6 that grew an oxide or a nitride, it grew no metal, but nothing else either. For 7 precursors, its temperatures of decomposition were a mean 219 K from the published ones (42% of the absolute temperature; +162 K with its sign), or 120 K (23%; +40 K) if their carbon can become graphite, against 85 K for guessing their median. Many of the published ones are only upper bounds, and one is disputed. On the old cases, which are no test of the changes, it grew the metal in 19 of the 24 that did (RPBE in 4, and rev-vdW-DF2 in 2 if every adsorbate crowds every other), and wrongly in 3 of the 11 that didn't. It was off by 78 K (16%; +58 K) in 18 lowest reported temperatures of growth, against 47 K for guessing, and by 267 K (50%; +255 K) in 8 of decomposition, or 126 K (24%; +37 K) with graphite, against 86 K. Temperatures outside 50 to 650 °C count as those ends, and without graphite 9 of the 15 precursors didn't decompose below 650 °C. Most of the processes that grew the metal burn the ligands of Ru, Rh or Ir, and none confirms the model's growth from a chloride, or of a silicide or an aluminide. The model also missed our pass mark on published processes for Co, Cu, Ni, Pt, W and four nitrides, with no silicide or aluminide among them. They were listed beforehand, but the model was then changed after runs on closely related cycles, and a few weren't calculated. In rev-vdW-DF2 it grew the metal in 13 of 15 that did (7 if every adsorbate crowds every other, and 4 in RPBE), though two of those were only a Cu precursor's own decomposition. The count stayed at 13 until more of nitrogen's steps were added, which made it 14, but that came after these results had been seen, so the gain is no test. It grew the metal in just 2 of 12 more that had been set aside as poorer tests. It grew a conducting nitride in 2 of 10 that did, and only from 450 °C. Of 28 that gave an oxide, another nitride or nothing, it wrongly grew the conductor in 11 (4 with that crowding), and nothing in 14. With O₂ or O₃ as the only co-reactant, all 12 processes of Co, Cu, Ni and W really gave oxides, but it gave the metal in 7. It was off by a mean 122 K (23% of the absolute temperature; +89 K with its sign) in 11 lowest reported temperatures of growth, most of all on the nitrides, against 79 K for guessing their median. In 11 temperatures of decomposition, many only bounds and none on Cu or Ni, it was off by 264 K (51%; +264 K), or 135 K (26%; +84 K) with graphite, against 66 K. Those figures count as 650 °C the 2 that didn't grow below that, and the 7 that didn't decompose (1 with graphite)."], "members": [{"member": "Mo₃Si(110)", "note": "SiO leaves as fast as its vapour pressure in the model allows at 550 to 650 °C in rev-vdW-DF2; 550 to 650 °C in optB88-vdW; 425 to 500 °C in RPBE. That rate is an upper bound, and the pressure can be several powers of ten off, so any etching, onset or end of growth there is unsure. At 325 to 400 °C in rev-vdW-DF2; 350 to 400 °C in optB88-vdW the cycles don't settle, but swing, and their mean is given. Such swings need the model's uniform layer, and may not be real. In rev-vdW-DF2 at 325 to 400 °C a dose converts or removes nearly all of the main solid in the one layer within reach, so with a deeper reach it might go on. Near or below the simulated amounts of O*, DFT's layers rebuild the face or react, so their saturation is unsure, and a real face may go on reacting.", "rev-vdW-DF2": 0.0, "r²SCAN+rVV10": 0.0, "optB88-vdW": 0.0, "RPBE": 0.0}, {"member": "Mo₅Si₃(110)", "note": "MoOBr2 or SiO leaves as fast as its vapour pressure in the model allows at 550 to 650 °C in rev-vdW-DF2; 375 °C in r²SCAN+rVV10; 575 to 650 °C in optB88-vdW; 425 °C in RPBE. That rate is an upper bound, and the pressure can be several powers of ten off, so any etching, onset or end of growth there is unsure. Near or below the simulated amounts of O*, DFT's layers rebuild the face or react, so their saturation is unsure, and a real face may go on reacting.", "rev-vdW-DF2": 0.0, "r²SCAN+rVV10": 0.0, "optB88-vdW": 0.0, "RPBE": 0.0}, {"member": "hexagonal MoSi₂(10-11)", "note": "MoOBr3 or SiO leaves as fast as its vapour pressure in the model allows at 550 to 650 °C in rev-vdW-DF2; 75 and 550 to 650 °C in optB88-vdW. That rate is an upper bound, and the pressure can be several powers of ten off, so any etching, onset or end of growth there is unsure. Near or below the simulated amounts of O*, DFT's layers rebuild the face or react, so their saturation is unsure, and a real face may go on reacting.", "rev-vdW-DF2": 0.0, "r²SCAN+rVV10": 0.0, "optB88-vdW": 0.0, "RPBE": 0.0}, {"member": "tetragonal MoSi₂(110)", "note": "With shared crowding, 75 K. At 400 °C rev-vdW-DF2 favours solid SiO2 after MoO2Br2, by 0.84 eV an atom. The model keeps such atoms on top, for another dose to remove, so a real film may be less pure, or that solid. MoO2Br or MoOBr2 or MoOBr3 or SiO leaves as fast as its vapour pressure in the model allows at 550 to 650 °C in rev-vdW-DF2; 375 and 500 to 550 °C in r²SCAN+rVV10; 75, 500 to 525 and 575 to 650 °C in optB88-vdW; 425 to 525 °C in RPBE. That rate is an upper bound, and the pressure can be several powers of ten off, so any etching, onset or end of growth there is unsure. Up to 400 °C the film is etched as MoO2Cl2 in only some functionals (400 °C in RPBE), so that may be their error.", "r²SCAN+rVV10": 0.0, "RPBE": 0.0}, {"member": "tetragonal MoSi₂(112)", "note": "SiO leaves as fast as its vapour pressure in the model allows at 550 to 650 °C in rev-vdW-DF2; 550 to 650 °C in optB88-vdW; 450 °C in RPBE. That rate is an upper bound, and the pressure can be several powers of ten off, so any etching, onset or end of growth there is unsure. Near or below the simulated amounts of O*, DFT's layers rebuild the face or react, so their saturation is unsure, and a real face may go on reacting.", "rev-vdW-DF2": 0.0, "r²SCAN+rVV10": 0.0, "optB88-vdW": 0.0, "RPBE": 0.0}]}]}